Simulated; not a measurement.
{"material": "Pm-3m MgPd(100) on I4₁/a BaMoO₄(001)", "family": "metals on semiconductors and insulators", "design": {"substrate": "BaMoO4", "film": "MgPd", "fit": 1}, "method": "One abrupt interface between two stoichiometric slabs in vacuum, at 0 K, with the film strained to the substrate. Indices are on the axes of each space group's standard setting. Each crystal was relaxed beforehand in r²SCAN+rVV10 in VASP. The learned potential PET-MAD ranked its faces and endings, and with D3 chose the arrangement, and but for magnetic metals and some other magnets set the film's thinning and inner displacements and each slab's far face, which DFT holds as they are. r²SCAN+rVV10 in our DFT code (PAW, 480 eV, dipole correction) relaxed up to 6 Å on each side of the interface, and the same atoms of each slab alone, for up to three pairs of endings. The values are those of the pair with the highest work of separation less the cost of its two cuts, which is the potential's less what the bare slabs gain in DFT. Band edges are those of the unstrained bulk crystals in HSE06, plus any spin–orbit shift from r²SCAN in VASP, lined up by the atoms' potentials in each slab's middle, and followed to the interface along any field there.", "check_against_measurements": {"summary": "The barriers were compared with published measurements on 249 pairs, whatever face was measured and with a pair's two barriers related by its measured gap, and were 0.45 eV off for electrons and 0.53 for holes (root mean square), with the largest misses on wide gaps. Their differences between two substrates under one metal beat predicting none, though for electrons only narrowly without the gaps of over 5 eV, but those between two metals on one substrate didn't: they were 0.44 eV off against 0.38, though 70% of those measured at 0.2 eV or more had the right sign. The works were compared with those of 62 pairs, mostly from liquid drops on ceramics or glass and then raised by 28% (the median by which the solid metals' calculated surface energies exceed their liquids' measured surface tensions), and were 0.76 J/m² too high on average, most of all on nitrides, SiC and diamond, and their differences were worse than predicting none (1.04 against 0.54 J/m²). The dipole is unchecked. Where two metals' barriers were calculated to differ by 0.65 eV or more, the measured difference was typically a third of that, so a ranking of metals is the calculation's, and may not hold in real contacts. The 25 electron barriers that were calculated at 0.6 eV or less, with 1.5 eV or more for holes, were 0.5 eV too low on average. About a fifth of the library was added after this comparison: most of its magnets, ordered alloys and semimetals, every crystal of over 24 atoms, and those with Pr, Nd or a noble gas. Eleven electron barriers with those metals, seven of them Cr's, were then 0.77 eV off, or 0.43 without Cr on BN, which was 2.2 eV too low. Three more were stopped unfinished.", "properties": {"electron barrier": {"bar": "missed, with an error in a change of substrate of 0.63 eV, against a bar of 0.40 and 1.31 for predicting no change", "least_change_taken_as_resolved": "0.65 eV"}, "hole barrier": {"bar": "missed, with an error in a change of substrate of 0.80 eV, against a bar of 0.40 and 1.71 for predicting no change", "least_change_taken_as_resolved": "0.8 eV"}}, "failed": {"a barrier's change between two metals on one substrate": "an error of 0.44 eV, against a bar of 0.40 and 0.38 for predicting no change", "work of separation": "an error in a change of 1.04 J/m², against a bar of 0.45 and 0.54 for predicting no change"}}, "known_limit": "Against measurements of liquid metals on crystals with a gap, this method's works of separation did worse than predicting no change. They are those of ideal, clean faces, and can be many times the measured ones, above all on diamond, SiC and nitrides. Our DFT code often warns that a k-mesh, which is shifted off Γ, lacks the crystal's symmetry. For 107 bulk crystals with that warning, the HSE06 gaps were within 0.1 eV of VASP's. Its effect on the slabs is untested.", "warnings": ["Nothing tests how far the two crystals would react in time, or whether this interface could be grown. Other faces, endings or oxygen contents can give very different values."], "substrate": {"formula": "BaMoO4", "space_group": "I4_1/a", "lattice_lengths_A": [5.588, 5.588, 12.626], "face": "(001)", "cells_in_the_ending": 1, "outer_planes_before_relaxing": "O₂, BaMo at 1.0 Å, O₂ at 2.0 Å", "on_the_relaxed_bare_face": "each element's outermost atom lies at a depth of 0.0 Å for O, 0.9 Å for Ba and 1.0 Å for Mo", "hse06_gap_eV": 5.52, "r2scan_rvv10_gap_without_spin_orbit_coupling_eV": 4.45, "spin_orbit_coupling_included": true, "bare_ionisation_energy_eV": 7.99, "bare_electron_affinity_eV": 2.47}, "film": {"formula": "MgPd", "space_group": "Pm-3m", "lattice_lengths_A": [3.142, 3.142, 3.142], "face": "(100)", "cells_in_the_ending": 1, "outer_planes_before_relaxing": "Mg, Pd at 1.6 Å", "on_the_relaxed_bare_face": "each element's outermost atom lies at a depth of 0.0 Å for Mg and 1.5 Å for Pd", "note": "The lattice lengths are the unstrained crystal's, and the bare levels the strained film's.", "bare_work_function_eV": 3.32}, "fit": "13 cells of MgPd(100) on 4 of BaMoO₄(001), with [02-3] along [100], in 124.9 Å² and 248 atoms; the film is strained by −1.4% and −1.4% in the plane and +2.4% along its normal", "values": {"electron_barrier_eV": 0.45, "hole_barrier_eV": 5.08, "work_of_separation_J_per_m2": 0.76, "shortest_distance_across_A": 2.03, "interface_dipole_eV": 0.41}, "standard_errors": {}, "definitions": {"electron_barrier_eV": "The substrate's conduction edge less the Fermi level.", "hole_barrier_eV": "The Fermi level less the substrate's valence edge.", "work_of_separation_J_per_m2": "The energy to part the interface into two relaxed slabs, with the film still strained.", "shortest_distance_across_A": "The shortest distance between an atom of the substrate and one of the film.", "interface_dipole_eV": "How far joining raises the film's levels against the substrate's, from where a common vacuum level puts them."}, "search": ["the learned potential PET-MAD, with D3's dispersion, relaxed 32 placings of 2 pairs of endings, and has a work of separation of 1.02 J/m² for this one", "BaMoO₄ ends, before relaxing and in one cell of its face, in O₂, BaMo at 1.0 Å, O₂ at 2.0 Å", "MgPd ends, before relaxing and in one cell of its face, in Mg, Pd at 1.6 Å"], "other_endings": ["in the same DFT with MgPd ending in Pd, Mg at 1.6 Å, which ranks 0.03 J/m² behind: electron barrier 1.21 eV, hole barrier 4.32 eV, dipole +0.93 eV and work of separation 0.73 J/m², with a bare work function of 4.61 eV for MgPd and Pd–O nearest across (its joined cell's furthest atom, of O, moved 0.31 Å)"], "bonding": "shortest distance across 2.03 Å (Mg–O, the film's atom first); contacts within 1.17 times their covalent radii and 0.7 Å of both atoms' shortest: Mg–O 9.6 per nm² at 2.03–2.09 Å, Mg–Ba 1.6 per nm² at 3.52 Å", "structure": {"cell_A": [[11.176, 0.0, 0.0], [0.0, 11.176, 0.0], [0.0, 0.0, 44.8]], "symbols": "O O Ba Mo O O O O Ba Mo O O O O Ba Mo O O O O Ba Mo O O O O Ba Mo O O O O Ba Mo O O O O Ba Mo O O O O Ba Mo O O O O Ba Mo O O O O Ba Mo O O O O Ba Mo O O O O Ba Mo O O O O Ba Mo O O O O Ba Mo O O O O Ba Mo O O O O Ba Mo O O O O Ba Mo O O O O Ba Mo O O O O Ba Mo O O O O Ba Mo O O O O Ba Mo O O O O Ba Mo O O O O Ba Mo O O O O Ba Mo O O Pd Mg Pd Mg Pd Mg Pd Mg Pd Mg Pd Mg Pd Mg Pd Mg Pd Mg Pd Mg Pd Mg Pd Mg Pd Mg Pd Mg Pd Mg Pd Mg Pd Mg Pd Mg Pd Mg Pd Mg Pd Mg Pd Mg Pd Mg Pd Mg Pd Mg Pd Mg Pd Mg Pd Mg Pd Mg Pd Mg Pd Mg Pd Mg Pd Mg Pd Mg Pd Mg Pd Mg Pd Mg Pd Mg Pd Mg Pd Mg Pd Mg Pd Mg Pd Mg Pd Mg Pd Mg Pd Mg Pd Mg Pd Mg Pd Mg Pd Mg Pd Mg Pd Mg", "substrate_atoms": 144, "positions_from_the_learned_potential_A": [[1.22, 3.56, 7.02], [4.35, 2.03, 7.03], [2.79, 11.18, 7.96], [11.17, 2.79, 8.02], [4.81, 4.1, 8.96], [0.78, 1.48, 8.95], [3.49, 1.49, 10.13], [2.09, 4.09, 10.13], [11.18, 0.0, 11.11], [2.79, 2.79, 11.11], [1.5, 2.1, 12.1], [4.09, 3.49, 12.1], [4.09, 0.69, 13.27], [1.5, 4.9, 13.27], [0.0, 2.79, 14.26], [2.79, 0.0, 14.26], [2.1, 1.3, 15.26], [3.49, 4.29, 15.26], [0.69, 4.29, 16.43], [4.9, 1.3, 16.43], [2.79, 2.79, 17.42], [0.0, 0.0, 17.42], [4.29, 4.9, 18.41], [1.3, 0.69, 18.41], [1.3, 3.49, 19.58], [4.29, 2.1, 19.58], [2.8, 11.17, 20.49], [0.0, 2.79, 20.56], [4.91, 4.08, 21.58], [0.74, 1.53, 21.59], [3.42, 1.28, 22.98], [2.06, 4.02, 23.0], [11.15, 11.14, 23.56], [2.55, 2.55, 23.87], [1.28, 1.79, 25.07], [3.64, 3.17, 25.26], [1.22, 9.15, 7.02], [4.35, 7.62, 7.03], [2.79, 5.59, 7.96], [11.17, 8.38, 8.02], [4.81, 9.69, 8.96], [0.78, 7.07, 8.95], [3.49, 7.08, 10.13], [2.09, 9.68, 10.13], [11.18, 5.59, 11.11], [2.79, 8.38, 11.11], [1.5, 7.69, 12.1], [4.09, 9.07, 12.1], [4.09, 6.28, 13.27], [1.5, 10.48, 13.27], [0.0, 8.38, 14.26], [2.79, 5.59, 14.26], [2.1, 6.89, 15.26], [3.49, 9.88, 15.26], [0.69, 9.88, 16.43], [4.9, 6.89, 16.43], [2.79, 8.38, 17.42], [0.0, 5.59, 17.42], [4.29, 10.48, 18.41], [1.3, 6.28, 18.41], [1.3, 9.07, 19.58], [4.29, 7.69, 19.58], [2.8, 5.55, 20.48], [11.18, 8.38, 20.55], [4.87, 9.65, 21.59], [0.76, 7.11, 21.54], [3.46, 6.96, 22.77], [2.02, 9.62, 22.68], [0.06, 5.63, 23.55], [2.72, 8.31, 23.64], [1.45, 7.63, 24.75], [3.95, 9.02, 24.74], [6.81, 3.56, 7.02], [9.94, 2.03, 7.03], [8.38, 11.18, 7.96], [5.58, 2.79, 8.02], [10.39, 4.1, 8.96], [6.37, 1.48, 8.95], [9.08, 1.49, 10.13], [7.68, 4.09, 10.13], [5.59, 0.0, 11.11], [8.38, 2.79, 11.11], [7.08, 2.1, 12.1], [9.68, 3.49, 12.1], [9.68, 0.69, 13.27], [7.08, 4.9, 13.27], [5.59, 2.79, 14.26], [8.38, 0.0, 14.26], [7.69, 1.3, 15.26], [9.07, 4.29, 15.26], [6.28, 4.29, 16.43], [10.48, 1.3, 16.43], [8.38, 2.79, 17.42], [5.59, 0.0, 17.42], [9.88, 4.9, 18.41], [6.89, 0.69, 18.41], [6.89, 3.49, 19.58], [9.88, 2.1, 19.58], [8.38, 0.03, 20.48], [5.59, 2.79, 20.55], [10.44, 4.04, 21.61], [6.27, 1.49, 21.57], [9.14, 1.56, 23.02], [7.79, 4.32, 22.99], [5.59, 11.15, 23.6], [8.68, 3.05, 23.86], [7.6, 2.46, 25.28], [9.95, 3.82, 25.08], [6.81, 9.15, 7.02], [9.94, 7.62, 7.03], [8.38, 5.59, 7.96], [5.58, 8.38, 8.02], [10.39, 9.69, 8.96], [6.37, 7.07, 8.95], [9.08, 7.08, 10.13], [7.68, 9.68, 10.13], [5.59, 5.59, 11.11], [8.38, 8.38, 11.11], [7.08, 7.69, 12.1], [9.68, 9.07, 12.1], [9.68, 6.28, 13.27], [7.08, 10.48, 13.27], [5.59, 8.38, 14.26], [8.38, 5.59, 14.26], [7.69, 6.89, 15.26], [9.07, 9.88, 15.26], [6.28, 9.88, 16.43], [10.48, 6.89, 16.43], [8.38, 8.38, 17.42], [5.59, 5.59, 17.42], [9.88, 10.48, 18.41], [6.89, 6.28, 18.41], [6.89, 9.07, 19.58], [9.88, 7.69, 19.58], [8.38, 5.59, 20.49], [5.59, 8.38, 20.56], [10.42, 9.66, 21.55], [6.31, 7.1, 21.58], [9.18, 7.14, 22.69], [7.71, 9.78, 22.76], [5.58, 5.59, 23.61], [8.49, 8.45, 23.64], [7.26, 7.74, 24.75], [9.74, 9.16, 24.74], [3.03, 6.68, 37.78], [3.46, 8.83, 36.34], [3.04, 6.67, 34.7], [3.46, 8.82, 33.13], [3.02, 6.69, 31.54], [3.42, 8.85, 29.93], [3.03, 6.7, 28.32], [3.56, 8.9, 26.74], [7.33, 5.82, 37.78], [7.76, 7.97, 36.34], [7.33, 5.81, 34.7], [7.76, 7.96, 33.13], [7.37, 5.82, 31.55], [7.81, 7.95, 29.93], [7.43, 5.75, 28.31], [7.67, 7.89, 26.75], [4.75, 4.1, 37.78], [5.18, 6.25, 36.34], [4.76, 4.1, 34.7], [5.18, 6.24, 33.13], [4.75, 4.1, 31.57], [5.2, 6.25, 30.03], [4.8, 4.06, 28.48], [5.2, 6.21, 27.08], [0.45, 4.96, 37.78], [0.89, 7.11, 36.34], [0.46, 4.96, 34.7], [0.89, 7.1, 33.13], [0.46, 4.96, 31.54], [0.87, 7.13, 29.88], [0.55, 4.92, 28.18], [0.97, 7.14, 26.7], [9.05, 3.24, 37.78], [9.48, 5.39, 36.34], [9.05, 3.24, 34.7], [9.48, 5.39, 33.13], [9.08, 3.23, 31.57], [9.55, 5.38, 29.92], [9.08, 3.19, 28.44], [9.55, 5.19, 26.74], [6.47, 1.52, 37.78], [6.9, 3.67, 36.34], [6.48, 1.52, 34.7], [6.9, 3.67, 33.13], [6.48, 1.52, 31.57], [6.95, 3.68, 30.02], [6.43, 1.55, 28.49], [6.91, 3.6, 26.85], [3.89, 10.97, 37.78], [4.32, 1.95, 36.34], [3.9, 10.97, 34.7], [4.32, 1.95, 33.13], [3.86, 10.97, 31.55], [4.28, 1.94, 30.01], [3.8, 11.04, 28.31], [4.31, 2.01, 26.84], [2.17, 2.38, 37.78], [2.6, 4.53, 36.34], [2.18, 2.38, 34.7], [2.6, 4.53, 33.13], [2.15, 2.38, 31.57], [2.6, 4.56, 29.96], [2.15, 2.42, 28.43], [2.78, 4.45, 26.74], [10.77, 0.66, 37.78], [0.03, 2.81, 36.34], [10.77, 0.66, 34.7], [0.03, 2.81, 33.13], [10.76, 0.65, 31.54], [0.03, 2.81, 29.93], [10.68, 0.7, 28.17], [0.02, 2.81, 26.49], [8.19, 10.12, 37.78], [8.62, 1.09, 36.34], [8.19, 10.11, 34.7], [8.62, 1.09, 33.13], [8.21, 10.1, 31.55], [8.63, 1.05, 29.96], [8.2, 10.09, 28.32], [8.44, 1.17, 26.74], [5.61, 8.4, 37.78], [6.04, 10.54, 36.34], [5.62, 8.39, 34.7], [6.04, 10.54, 33.13], [5.61, 8.39, 31.56], [6.03, 10.54, 30.03], [5.62, 8.4, 28.43], [6.03, 10.58, 27.08], [1.31, 9.26, 37.78], [1.74, 0.23, 36.34], [1.32, 9.25, 34.7], [1.74, 0.23, 33.13], [1.3, 9.26, 31.54], [1.68, 0.23, 29.92], [1.3, 9.31, 28.2], [1.68, 0.41, 26.74], [9.91, 7.54, 37.78], [10.34, 9.69, 36.34], [9.91, 7.53, 34.7], [10.34, 9.68, 33.13], [9.93, 7.53, 31.54], [10.36, 9.67, 29.88], [9.93, 7.48, 28.2], [10.25, 9.65, 26.7]], "relaxed_positions_A": [[1.22, 3.56, 7.02], [4.35, 2.03, 7.03], [2.79, 11.18, 7.96], [11.17, 2.79, 8.02], [4.81, 4.1, 8.96], [0.78, 1.48, 8.95], [3.49, 1.49, 10.13], [2.09, 4.09, 10.13], [11.18, 0.0, 11.11], [2.79, 2.79, 11.11], [1.5, 2.1, 12.1], [4.09, 3.49, 12.1], [4.09, 0.69, 13.27], [1.5, 4.9, 13.27], [0.0, 2.79, 14.26], [2.79, 0.0, 14.26], [2.1, 1.3, 15.26], [3.49, 4.29, 15.26], [0.69, 4.29, 16.43], [4.9, 1.3, 16.43], [2.79, 2.79, 17.42], [0.0, 0.0, 17.42], [4.29, 4.9, 18.41], [1.3, 0.69, 18.41], [1.3, 3.49, 19.58], [4.29, 2.1, 19.58], [2.8, 11.17, 20.58], [0.0, 2.79, 20.56], [4.91, 4.08, 21.59], [0.75, 1.53, 21.57], [3.38, 1.19, 23.0], [2.06, 4.07, 22.96], [11.24, 11.24, 23.61], [2.56, 2.57, 23.81], [1.37, 1.81, 25.2], [3.59, 3.21, 25.31], [1.22, 9.15, 7.02], [4.35, 7.62, 7.03], [2.79, 5.59, 7.96], [11.17, 8.38, 8.02], [4.81, 9.69, 8.96], [0.78, 7.07, 8.95], [3.49, 7.08, 10.13], [2.09, 9.68, 10.13], [11.18, 5.59, 11.11], [2.79, 8.38, 11.11], [1.5, 7.69, 12.1], [4.09, 9.07, 12.1], [4.09, 6.28, 13.27], [1.5, 10.48, 13.27], [0.0, 8.38, 14.26], [2.79, 5.59, 14.26], [2.1, 6.89, 15.26], [3.49, 9.88, 15.26], [0.69, 9.88, 16.43], [4.9, 6.89, 16.43], [2.79, 8.38, 17.42], [0.0, 5.59, 17.42], [4.29, 10.48, 18.41], [1.3, 6.28, 18.41], [1.3, 9.07, 19.58], [4.29, 7.69, 19.58], [2.79, 5.53, 20.59], [11.18, 8.38, 20.57], [4.89, 9.67, 21.58], [0.74, 7.08, 21.54], [3.53, 7.0, 22.71], [1.95, 9.56, 22.59], [-0.04, 5.53, 23.61], [2.67, 8.29, 23.6], [1.43, 7.55, 24.68], [3.83, 9.08, 24.72], [6.81, 3.56, 7.02], [9.94, 2.03, 7.03], [8.38, 11.18, 7.96], [5.58, 2.79, 8.02], [10.39, 4.1, 8.96], [6.37, 1.48, 8.95], [9.08, 1.49, 10.13], [7.68, 4.09, 10.13], [5.59, 0.0, 11.11], [8.38, 2.79, 11.11], [7.08, 2.1, 12.1], [9.68, 3.49, 12.1], [9.68, 0.69, 13.27], [7.08, 4.9, 13.27], [5.59, 2.79, 14.26], [8.38, 0.0, 14.26], [7.69, 1.3, 15.26], [9.07, 4.29, 15.26], [6.28, 4.29, 16.43], [10.48, 1.3, 16.43], [8.38, 2.79, 17.42], [5.59, 0.0, 17.42], [9.88, 4.9, 18.41], [6.89, 0.69, 18.41], [6.89, 3.49, 19.58], [9.88, 2.1, 19.58], [8.4, 0.05, 20.59], [5.59, 2.79, 20.56], [10.43, 4.05, 21.58], [6.27, 1.5, 21.58], [9.14, 1.52, 22.97], [7.8, 4.39, 23.0], [5.62, 11.2, 23.67], [8.64, 3.03, 23.81], [7.62, 2.4, 25.32], [9.84, 3.79, 25.19], [6.81, 9.15, 7.02], [9.94, 7.62, 7.03], [8.38, 5.59, 7.96], [5.58, 8.38, 8.02], [10.39, 9.69, 8.96], [6.37, 7.07, 8.95], [9.08, 7.08, 10.13], [7.68, 9.68, 10.13], [5.59, 5.59, 11.11], [8.38, 8.38, 11.11], [7.08, 7.69, 12.1], [9.68, 9.07, 12.1], [9.68, 6.28, 13.27], [7.08, 10.48, 13.27], [5.59, 8.38, 14.26], [8.38, 5.59, 14.26], [7.69, 6.89, 15.26], [9.07, 9.88, 15.26], [6.28, 9.88, 16.43], [10.48, 6.89, 16.43], [8.38, 8.38, 17.42], [5.59, 5.59, 17.42], [9.88, 10.48, 18.41], [6.89, 6.28, 18.41], [6.89, 9.07, 19.58], [9.88, 7.69, 19.58], [8.38, 5.6, 20.58], [5.59, 8.38, 20.57], [10.44, 9.68, 21.54], [6.29, 7.09, 21.58], [9.24, 7.2, 22.6], [7.66, 9.76, 22.71], [5.56, 5.54, 23.67], [8.53, 8.48, 23.6], [7.37, 7.7, 24.72], [9.76, 9.23, 24.68], [3.03, 6.67, 37.86], [3.46, 8.82, 36.42], [3.03, 6.67, 34.78], [3.46, 8.82, 33.21], [3.01, 6.7, 31.57], [3.41, 8.84, 29.95], [3.01, 6.69, 28.31], [3.56, 8.9, 26.74], [7.33, 5.81, 37.86], [7.76, 7.96, 36.42], [7.33, 5.81, 34.78], [7.76, 7.96, 33.21], [7.37, 5.82, 31.58], [7.8, 7.94, 29.95], [7.42, 5.73, 28.33], [7.66, 7.88, 26.75], [4.75, 4.1, 37.86], [5.18, 6.24, 36.42], [4.75, 4.09, 34.78], [5.18, 6.24, 33.21], [4.75, 4.1, 31.61], [5.19, 6.25, 30.07], [4.81, 4.05, 28.5], [5.2, 6.2, 27.11], [0.45, 4.95, 37.86], [0.88, 7.1, 36.42], [0.45, 4.95, 34.78], [0.88, 7.1, 33.21], [0.46, 4.97, 31.57], [0.87, 7.13, 29.91], [0.54, 4.92, 28.19], [0.98, 7.14, 26.67], [9.05, 3.24, 37.86], [9.48, 5.38, 36.42], [9.05, 3.23, 34.78], [9.48, 5.38, 33.21], [9.08, 3.23, 31.61], [9.54, 5.38, 29.96], [9.08, 3.17, 28.44], [9.51, 5.15, 26.75], [6.47, 1.52, 37.86], [6.9, 3.67, 36.42], [6.47, 1.51, 34.78], [6.9, 3.66, 33.21], [6.47, 1.51, 31.61], [6.95, 3.67, 30.06], [6.41, 1.56, 28.5], [6.93, 3.56, 26.83], [3.89, 10.97, 37.86], [4.32, 1.95, 36.42], [3.89, 10.97, 34.78], [4.32, 1.94, 33.21], [3.85, 10.96, 31.58], [4.27, 1.94, 30.06], [3.79, 11.06, 28.32], [4.28, 2.05, 26.83], [2.17, 2.38, 37.86], [2.6, 4.52, 36.42], [2.17, 2.37, 34.78], [2.6, 4.52, 33.21], [2.14, 2.38, 31.61], [2.6, 4.56, 30.0], [2.14, 2.44, 28.44], [2.76, 4.44, 26.74], [10.77, 0.66, 37.86], [0.02, 2.81, 36.42], [10.77, 0.65, 34.78], [0.02, 2.8, 33.21], [10.76, 0.64, 31.57], [0.02, 2.8, 29.97], [10.68, 0.69, 28.19], [0.02, 2.8, 26.45], [8.19, 10.11, 37.86], [8.62, 1.09, 36.42], [8.19, 10.11, 34.78], [8.62, 1.08, 33.21], [8.21, 10.09, 31.57], [8.62, 1.05, 30.0], [8.2, 10.09, 28.31], [8.45, 1.17, 26.74], [5.61, 8.39, 37.86], [6.04, 10.54, 36.42], [5.61, 8.39, 34.78], [6.04, 10.54, 33.21], [5.61, 8.39, 31.59], [6.03, 10.54, 30.07], [5.61, 8.39, 28.44], [6.01, 10.59, 27.11], [1.31, 9.25, 37.86], [1.74, 0.23, 36.42], [1.31, 9.25, 34.78], [1.74, 0.22, 33.21], [1.29, 9.25, 31.57], [1.67, 0.23, 29.96], [1.3, 9.33, 28.17], [1.71, 0.45, 26.75], [9.91, 7.53, 37.86], [10.34, 9.68, 36.42], [9.91, 7.53, 34.78], [10.34, 9.68, 33.21], [9.93, 7.53, 31.57], [10.35, 9.65, 29.91], [9.92, 7.45, 28.17], [10.23, 9.64, 26.67]], "largest_force_eV_per_A": 0.027}, "run_times": ["structure search with the learned potential PET-MAD and D3 (248 atoms): 427 s on 16 vCPUs (Intel Xeon).", "r²SCAN+rVV10 potentials and edges of a bulk crystal in our DFT code (12 atoms): 6 s on 16 vCPUs (AMD EPYC).", "HSE06 band edges of a bulk crystal in our DFT code (12 atoms): 9 s on 16 vCPUs (AMD EPYC).", "r²SCAN+rVV10 relaxation of a slab in our DFT code, 5 runs (104 to 248 atoms): 60 to 2,580 s each on 16 vCPUs (AMD EPYC).", "r²SCAN+rVV10 single point of a slab in our DFT code, 2 runs (248 atoms): 641 to 1,011 s each on 60 vCPUs (AMD EPYC, Intel Xeon).", "r²SCAN+rVV10 single point of a slab in our DFT code, 3 runs (104 to 144 atoms): 135 to 243 s each on 16 vCPUs (AMD EPYC)."]}